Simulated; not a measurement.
{"property": "segregation of a dopant, solute or vacancy to a planar fault", "host": "Mo", "host_structure": "bcc", "fault": "coherent twin boundary on (1 1 2)", "guest": "Pt on a site of Mo", "series": ["Guests on sites of Mo at the coherent twin boundary on (1 1 2) in bcc Mo"], "definition": "A segregation energy is that of the cell with the guest at a site, less that with it at the reference, 9.0 Å from the fault's middle. A negative one means that the fault binds the guest. The crystal is mirrored across the boundary.", "method": "r²SCAN, with plane waves and PAW, in a fixed periodic cell of 168 sites, in which the faults lie 18 Å apart and the guest 8.9 Å from its images. The learned potential PET-MAD, which knows no charge, relaxed 15 starts, with the guest or its neighbours pushed off each site. r²SCAN relaxed every atom, from each ideal site, keeping each start's symmetry, with each grain's centre held sideways, and also the joint centre of the two twin planes. The plane waves faded out smoothly about a cutoff of 570 eV, with Gaussian smearing of 0.2 eV, and energies are taken to zero width. It was relaxed on 4×4×1 k-points, and its energy is on 7×7×2. The DFT code's search for lower electronic states ran on each final structure, on the coarser mesh, and included magnetic ones. PBEsol and RPBE repeated the main sites as single points on r²SCAN's structures, at 330 and 330 eV. The structures were scaled by 0.993 for PBEsol and 1.008 for RPBE, which brings the pure host to that functional's own volume. There is no spin–orbit coupling, and no vibration or temperature. Neighbours are listed out to 3.33 Å, or to 1.22 times the nearest one's distance if that is more.", "known_errors": "These segregation energies haven't been checked against measurements. Wider or longer cells, or denser k-meshes, moved the energies of ten substitutional solutes in nonmagnetic elemental metals by 0.005 eV (5%) on average, and at most by 0.02. Larger cells weren't tried in compounds. A search with three times the starts and no symmetry changed one of 13 cases drawn at random, none of them an interstitial, by over 0.01 eV. That was Ni in TiN, by 0.06, which can leave its site in several directions. A metal's expansion is an estimate, corrected by the finer mesh's stress and a guessed stiffness, and can differ by 0.05 Å from its relaxed structure's.", "segregation_energy_on_the_site_nearest_the_fault's_middle_eV": {"r2SCAN": -0.598, "PBEsol": -0.574, "RPBE": -0.547}, "agreement": "The methods agree on the sign. They span 0.051, or 9% of their mean size.", "lowest_site_near_the_fault": {"height_ang": -1.36, "segregation_energy_eV": {"r2SCAN": -0.63, "PBEsol": -0.618, "RPBE": -0.587}}, "sites": [{"height_ang": 0.0, "segregation_energy_eV": {"r2SCAN": -0.598, "PBEsol": -0.574, "RPBE": -0.547}, "r2SCAN": {"without_the_guest": {"neighbours_ang": "2 Mo at 2.729, 2 Mo at 2.762, 4 Mo at 2.767, 4 Mo at 3.171, 2 Mo at 3.186", "bader_charge_e": 0.0}, "neighbours_ang": "2 Mo at 2.758, 1 Mo at 2.775, 4 Mo at 2.800, 1 Mo at 2.862, 4 Mo at 3.092, 2 Mo at 3.205", "move_off_the_site_ang": 0.07, "bader_charge_e": -1.35, "segregation_on_the_coarser_mesh_eV": -0.583}}, {"height_ang": -1.36, "segregation_energy_eV": {"r2SCAN": -0.63, "PBEsol": -0.618, "RPBE": -0.587}, "r2SCAN": {"without_the_guest": {"neighbours_ang": "1 Mo at 2.698, 3 Mo at 2.711, 2 Mo at 2.729, 2 Mo at 2.767, 1 Mo at 3.130, 2 Mo at 3.143, 2 Mo at 3.171", "bader_charge_e": -0.02}, "neighbours_ang": "1 Mo at 2.698, 2 Mo at 2.725, 1 Mo at 2.744, 1 Mo at 2.762, 1 Mo at 2.814, 2 Mo at 2.840, 1 Mo at 3.029, 2 Mo at 3.091, 2 Mo at 3.101", "move_off_the_site_ang": 0.07, "bader_charge_e": -1.35, "segregation_on_the_coarser_mesh_eV": -0.633}}, {"height_ang": -2.61, "segregation_energy_eV": {"r2SCAN": -0.143}, "r2SCAN": {"without_the_guest": {"neighbours_ang": "2 Mo at 2.711, 1 Mo at 2.719, 2 Mo at 2.729, 2 Mo at 2.734, 1 Mo at 2.762, 4 Mo at 3.143, 1 Mo at 3.150, 1 Mo at 3.186", "bader_charge_e": 0.01}, "neighbours_ang": "1 Mo at 2.748, 2 Mo at 2.767, 2 Mo at 2.784, 2 Mo at 2.795, 1 Mo at 2.812, 2 Mo at 3.055, 1 Mo at 3.094, 2 Mo at 3.117, 1 Mo at 3.171", "move_off_the_site_ang": 0.04, "bader_charge_e": -1.35, "segregation_on_the_coarser_mesh_eV": -0.157}}, {"height_ang": -7.75, "segregation_energy_eV": {"r2SCAN": 0.009}, "r2SCAN": {"without_the_guest": {"neighbours_ang": "7 Mo at 2.728, 1 Mo at 2.735, 6 Mo at 3.150", "bader_charge_e": 0.0}, "neighbours_ang": "7 Mo at 2.784, 1 Mo at 2.789, 5 Mo at 3.094, 1 Mo at 3.099", "move_off_the_site_ang": 0.0, "bader_charge_e": -1.36, "segregation_on_the_coarser_mesh_eV": 0.004}}, {"height_ang": -9.04, "role": "the reference", "stands_at_eV": 0.0, "r2SCAN": {"without_the_guest": {"neighbours_ang": "8 Mo at 2.728, 6 Mo at 3.150", "bader_charge_e": 0.0}, "neighbours_ang": "8 Mo at 2.784, 4 Mo at 3.092, 2 Mo at 3.100", "move_off_the_site_ang": 0.0, "bader_charge_e": -1.36}}], "relaxation_volume_at_the_reference_from_the_cell's_pressure_r2SCAN_ang3": -0.3, "clean_fault_r2SCAN": {"energy_mJ_per_m2": 637, "expansion_along_the_normal_ang": 0.07, "volume_for_each_site_ang3": 15.7}, "perfect_crystal_r2SCAN": {"space_group": "Im-3m (229)", "unstrained_cell_to_which_the_indices_refer": {"a_ang": 3.151, "b_ang": 3.151, "c_ang": 3.151, "alpha": 90.0, "beta": 90.0, "gamma": 90.0}, "bulk_modulus_at_fixed_shape_and_sites_GPa": 272}, "structures_r2SCAN": {"about": "The atoms are those nearest the guest, in Å from it, with z along the fault's normal.", "cell_ang": [[0.0, -8.912, 0.0], [8.186, 4.456, 0.0], [0.0, 0.0, 36.151]], "at_a_height_of_0.0_ang": ["Pt 0.000 0.000 0.000", "Mo -0.821 0.000 -2.633", "Mo -0.821 0.000 2.633", "Mo -2.775 0.000 0.000", "Mo 1.018 -2.234 -1.347", "Mo 1.018 -2.234 1.347", "Mo 1.018 2.234 -1.347", "Mo 1.018 2.234 1.347", "Mo 2.862 0.000 0.000", "Mo -1.706 2.206 -1.337", "Mo -1.706 2.206 1.337", "Mo -1.706 -2.206 -1.337", "Mo -1.706 -2.206 1.337", "Mo 1.889 0.000 -2.589", "Mo 1.889 0.000 2.589", "Mo -3.556 0.000 -2.601", "Mo -3.556 0.000 2.601", "Mo 0.102 4.456 0.000", "Mo 0.094 -2.225 -3.898", "Mo 0.094 -2.225 3.898", "Mo 0.094 2.225 -3.898", "Mo 0.094 2.225 3.898", "Mo 3.734 -2.220 -1.363", "Mo 3.734 -2.220 1.363", "Mo 3.734 2.220 -1.363", "Mo 3.734 2.220 1.363"], "at_the_reference": ["Pt 0.000 0.000 0.000", "Mo -0.918 0.000 -2.626", "Mo 0.918 0.000 2.626", "Mo -0.931 2.273 1.310", "Mo 2.784 0.000 0.000", "Mo 0.931 2.273 -1.310", "Mo -0.931 -2.273 1.310", "Mo 0.931 -2.273 -1.310", "Mo -2.784 0.000 0.000", "Mo -1.787 2.186 -1.261", "Mo 1.787 2.186 1.261", "Mo -1.787 -2.186 -1.261", "Mo 1.787 -2.186 1.261", "Mo -1.793 0.000 2.529", "Mo 1.793 0.000 -2.529", "Mo 3.639 0.000 2.568", "Mo -3.639 0.000 -2.568", "Mo -3.640 -2.226 1.286", "Mo 3.640 2.226 -1.286", "Mo 0.000 -4.456 0.000", "Mo -3.640 2.226 1.286", "Mo 3.640 -2.226 -1.286", "Mo 0.003 2.228 3.864", "Mo -0.003 2.228 -3.864", "Mo 0.003 -2.228 3.864", "Mo -0.003 -2.228 -3.864"]}, "run_times": ["r²SCAN relaxation of the perfect crystal, in the DFT code (1 atoms): 13 s on 8 vCPUs (AMD EPYC).", "a search of a boundary's structures on the learned potential PET-MAD (28 atoms): 36 s on 16 vCPUs (Intel Xeon).", "r²SCAN relaxation of a fault, with single points of it and of the perfect crystal, in the DFT code, in which at least one calculation stopped for want of memory (28 atoms): 1,728 s on 16 vCPUs (AMD EPYC).", "a search of a guest's sites and forms on the learned potential PET-MAD (168 atoms): 70 s on 16 vCPUs (AMD EPYC).", "r²SCAN runs of the wide cell without a guest, in the DFT code, 2 runs (168 atoms): 260 to 1,948 s each on 16 vCPUs (AMD EPYC).", "r²SCAN relaxation and single point of a guest at one site, in the DFT code, 5 runs (168 atoms): 2,774 to 3,630 s each on 32 vCPUs (AMD EPYC).", "PBEsol search for the perfect crystal's volume, in the DFT code (1 atoms): 5 s on 8 vCPUs (AMD EPYC).", "PBEsol single points on r²SCAN's structures, in the DFT code, 3 runs (168 atoms): 1,163 to 1,602 s each on 16 vCPUs (AMD EPYC).", "RPBE search for the perfect crystal's volume, in the DFT code (1 atoms): 6 s on 8 vCPUs (AMD EPYC).", "RPBE single points on r²SCAN's structures, in the DFT code, 3 runs (168 atoms): 1,039 to 1,887 s each on 16 vCPUs (AMD EPYC, Intel Xeon)."]}